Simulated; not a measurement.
{"series": "Pairs of N on a site of O with a defect on a site of O in zircon-type ZrSiO4, at the charge 0", "what_changes": "the partner", "about": "These values are gathered from the members' own records, and the series may have further members that aren't given here. A pair of members is compared in the methods that have both. The methods disagree on it if two put it in opposite orders, each by more than any stated margin, and it's otherwise too close to tell if one is within that margin. Signs are counted likewise. A percentage is null where the mean size is within the margin. Agreement between methods doesn't show that they're right.", "quantities": [{"quantity": "the relaxation volume, in Å³", "methods_and_checks": ["Plane-wave PAW DFT, from supercells' stresses, with each method on its own lattice. Against measurements, and as a share of their mean size, HSE06 missed the volumes of 12 dopants in Si, Ge, GaAs and diamond by 20% on average, the pressure shifts of 16 levels in Si, Ge, GaAs and InP by 19%, and the traceless dipoles of 6 defects in Si and diamond by 26%, with every clear sign right. Most of those levels' shifts are largely the band's own. No other host was checked, and so no oxide or nitride."], "members": [{"member": "F on a site of O", "HSE06": 3.3, "DD-r²SCAN": 3.1, "r²SCAN": 3.1}, {"member": "N on a site of O", "HSE06": 1.9, "DD-r²SCAN": 1.7, "r²SCAN": 1.7}], "agreement": {"margin": 0.7, "all methods": {"on_each_member's_sign": {"agree": 2, "disagree": 0}, "on_each_pair's_order": {"agree": 1, "disagree": 0}}, "DD-r²SCAN against HSE06": {"on_each_member's_sign": {"agree": 2, "disagree": 0}, "on_each_pair's_order": {"agree": 1, "disagree": 0}, "mean_difference": -0.2, "mean_absolute_difference_as_percent_of_the_mean_size": 7.7, "mean_absolute_difference_in_changes_between_members_as_percent_of_their_mean_size": 0.0}, "r²SCAN against HSE06": {"on_each_member's_sign": {"agree": 2, "disagree": 0}, "on_each_pair's_order": {"agree": 1, "disagree": 0}, "mean_difference": -0.2, "mean_absolute_difference_as_percent_of_the_mean_size": 7.7, "mean_absolute_difference_in_changes_between_members_as_percent_of_their_mean_size": 0.0}}}]}